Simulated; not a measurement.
{"material": "Im-3m Ta(110) on R-3m Al₄C₃(0001)", "family": "metals on semiconductors and insulators", "design": {"substrate": "Al4C3", "film": "Ta", "fit": 1}, "method": "One abrupt interface between two stoichiometric slabs in vacuum, at 0 K, with the film strained to the substrate. Indices are on the axes of each space group's standard setting. Each crystal was relaxed beforehand in r²SCAN+rVV10 in VASP. The learned potential PET-MAD ranked its faces and endings, and with D3 chose the arrangement, and but for magnetic metals and some other magnets set the film's thinning and inner displacements and each slab's far face, which DFT holds as they are. r²SCAN+rVV10 in our DFT code (PAW, 480 eV, dipole correction) relaxed up to 6 Å on each side of the interface, and the same atoms of each slab alone, for up to three pairs of endings. The values are those of the pair with the highest work of separation less the cost of its two cuts, which is the potential's less what the bare slabs gain in DFT. Band edges are those of the unstrained bulk crystals in HSE06, plus any spin–orbit shift from r²SCAN in VASP, lined up by the atoms' potentials in each slab's middle, and followed to the interface along any field there.", "check_against_measurements": {"summary": "The barriers were compared with published measurements on 249 pairs, whatever face was measured and with a pair's two barriers related by its measured gap, and were 0.45 eV off for electrons and 0.53 for holes (root mean square), with the largest misses on wide gaps. Their differences between two substrates under one metal beat predicting none, though for electrons only narrowly without the gaps of over 5 eV, but those between two metals on one substrate didn't: they were 0.44 eV off against 0.38, though 70% of those measured at 0.2 eV or more had the right sign. The works were compared with those of 62 pairs, mostly from liquid drops on ceramics or glass and then raised by 28% (the median by which the solid metals' calculated surface energies exceed their liquids' measured surface tensions), and were 0.76 J/m² too high on average, most of all on nitrides, SiC and diamond, and their differences were worse than predicting none (1.04 against 0.54 J/m²). The dipole is unchecked. Where two metals' barriers were calculated to differ by 0.65 eV or more, the measured difference was typically a third of that, so a ranking of metals is the calculation's, and may not hold in real contacts. The 25 electron barriers that were calculated at 0.6 eV or less, with 1.5 eV or more for holes, were 0.5 eV too low on average. About a fifth of the library was added after this comparison: most of its magnets, ordered alloys and semimetals, every crystal of over 24 atoms, and those with Pr, Nd or a noble gas. Eleven electron barriers with those metals, seven of them Cr's, were then 0.77 eV off, or 0.43 without Cr on BN, which was 2.2 eV too low. Three more were stopped unfinished.", "properties": {"electron barrier": {"bar": "missed, with an error in a change of substrate of 0.63 eV, against a bar of 0.40 and 1.31 for predicting no change", "least_change_taken_as_resolved": "0.65 eV"}, "hole barrier": {"bar": "missed, with an error in a change of substrate of 0.80 eV, against a bar of 0.40 and 1.71 for predicting no change", "least_change_taken_as_resolved": "0.8 eV"}}, "failed": {"a barrier's change between two metals on one substrate": "an error of 0.44 eV, against a bar of 0.40 and 0.38 for predicting no change", "work of separation": "an error in a change of 1.04 J/m², against a bar of 0.45 and 0.54 for predicting no change"}}, "known_limit": "Against measurements of liquid metals on crystals with a gap, this method's works of separation did worse than predicting no change. They are those of ideal, clean faces, and can be many times the measured ones, above all on diamond, SiC and nitrides. Our DFT code often warns that a k-mesh, which is shifted off Γ, lacks the crystal's symmetry. For 107 bulk crystals with that warning, the HSE06 gaps were within 0.1 eV of VASP's. Its effect on the slabs is untested.", "warnings": ["Nothing tests whether the two crystals would react, or whether this interface could be grown. Other faces, endings or oxygen contents can give very different values."], "substrate": {"formula": "Al4C3", "space_group": "R-3m", "lattice_lengths_A": [3.33, 3.33, 24.898], "face": "(0001)", "cells_in_the_ending": 1, "outer_planes_before_relaxing": "Al, C at 0.3 Å, Al at 2.2 Å", "hse06_gap_eV": 2.14, "r2scan_rvv10_gap_without_spin_orbit_coupling_eV": 1.67, "spin_orbit_coupling_included": false, "bare_ionisation_energy_eV": 4.65, "bare_electron_affinity_eV": 2.5}, "film": {"formula": "Ta", "space_group": "Im-3m", "lattice_lengths_A": [3.294, 3.294, 3.294], "face": "(110)", "cells_in_the_ending": 1, "outer_planes_before_relaxing": "Ta, Ta at 2.3 Å", "note": "The lattice lengths are the unstrained crystal's, and the bare levels the strained film's.", "bare_work_function_eV": 4.87}, "fit": "6 cells of Ta(110) on 5 of Al₄C₃(0001), with [1-1-1] along [10-10], in 48.0 Å² and 135 atoms; the film is strained by +3.2% and +1.1% in the plane and −2.4% along its normal", "values": {"electron_barrier_eV": 0.8, "hole_barrier_eV": 1.35, "work_of_separation_J_per_m2": 2.29, "shortest_distance_across_A": 2.37, "interface_dipole_eV": 1.57}, "standard_errors": {}, "definitions": {"electron_barrier_eV": "The substrate's conduction edge less the Fermi level.", "hole_barrier_eV": "The Fermi level less the substrate's valence edge.", "work_of_separation_J_per_m2": "The energy to part the interface into two relaxed slabs, with the film still strained.", "shortest_distance_across_A": "The shortest distance between an atom of the substrate and one of the film.", "interface_dipole_eV": "How far joining raises the film's levels against the substrate's, from where a common vacuum level puts them."}, "search": ["the learned potential PET-MAD, with D3's dispersion, relaxed 32 placings, and has a work of separation of 2.21 J/m² for this one", "Al₄C₃ ends, before relaxing and in one cell of its face, in Al, C at 0.3 Å, Al at 2.2 Å"], "other_endings": [], "bonding": "shortest distance across 2.37 Å (Ta–C, the film's atom first); contacts within 1.17 times their covalent radii and 0.7 Å of both atoms' shortest: Ta–C 10.4 per nm² at 2.37–2.47 Å, Ta–Al 27.1 per nm² at 2.65–2.92 Å", "structure": {"cell_A": [[0.0, 5.768, 0.0], [-8.326, -2.884, 0.0], [0.0, 0.0, 48.0]], "symbols": "Al C Al C Al C Al Al C Al C Al C Al Al C Al C Al C Al Al C Al C Al C Al Al C Al C Al C Al Al C Al C Al C Al Al C Al C Al C Al Al C Al C Al C Al Al C Al C Al C Al Al C Al C Al C Al Al C Al C Al C Al Al C Al C Al C Al Al C Al C Al C Al Al C Al C Al C Al Al C Al C Al C Al Ta Ta Ta Ta Ta Ta Ta Ta Ta Ta Ta Ta Ta Ta Ta Ta Ta Ta Ta Ta Ta Ta Ta Ta Ta Ta Ta Ta Ta Ta", "substrate_atoms": 105, "positions_from_the_learned_potential_A": [[-6.66, 1.92, 6.97], [-6.66, -0.01, 7.21], [-6.66, -0.0, 9.15], [-6.66, 1.92, 10.16], [-4.99, 0.96, 11.14], [-5.0, 0.96, 13.05], [-6.66, 1.92, 13.39], [-5.0, 0.96, 15.21], [-6.66, 1.92, 15.54], [-6.66, 1.92, 17.45], [-5.0, 0.96, 18.45], [-5.0, 2.88, 19.44], [-5.0, 2.88, 21.35], [-5.0, 0.96, 21.69], [-3.33, 0.0, 23.5], [-5.0, 0.96, 23.84], [-5.0, 1.0, 25.73], [-6.68, 0.01, 26.79], [-6.7, 1.91, 27.77], [-6.67, 1.94, 29.79], [-0.13, 5.68, 29.88], [-3.33, 1.92, 6.97], [-3.33, -0.01, 7.21], [-3.33, -0.0, 9.15], [-3.33, 1.92, 10.16], [-1.66, 0.96, 11.14], [-1.67, 0.96, 13.05], [-3.33, 1.92, 13.39], [-1.67, 0.96, 15.21], [-3.33, 1.92, 15.54], [-3.33, 1.92, 17.45], [-1.67, 0.96, 18.45], [-1.67, 2.88, 19.44], [-1.67, 2.88, 21.35], [-1.67, 0.96, 21.69], [-0.0, 0.0, 23.5], [-1.67, 0.96, 23.84], [-1.67, 0.99, 25.73], [-3.33, 0.03, 26.7], [-3.32, 1.9, 27.73], [-3.33, 1.99, 29.7], [-5.01, 3.04, 29.68], [-5.0, -0.97, 6.97], [-5.0, 2.88, 7.21], [-4.99, 2.88, 9.15], [-5.0, -0.96, 10.16], [-3.33, 3.84, 11.14], [-3.33, 3.85, 13.05], [-5.0, -0.96, 13.39], [-3.33, 3.85, 15.21], [-5.0, -0.96, 15.54], [-5.0, -0.96, 17.45], [-3.33, 3.85, 18.45], [-3.33, -0.0, 19.44], [-3.33, -0.0, 21.35], [-3.33, 3.85, 21.69], [-1.67, 2.88, 23.5], [-3.33, 3.85, 23.84], [-3.33, 3.83, 25.73], [-5.01, 2.88, 26.82], [-4.95, -0.89, 27.63], [-4.92, -0.86, 29.52], [-6.56, -0.05, 29.84], [-0.0, 1.92, 6.97], [-0.0, 5.76, 7.21], [-8.32, 2.88, 9.15], [-0.0, 1.92, 10.16], [-6.66, -1.93, 11.14], [-6.66, -1.92, 13.05], [-0.0, 1.92, 13.39], [-6.66, -1.92, 15.21], [-8.33, -0.96, 15.54], [-8.33, -0.96, 17.45], [-6.66, -1.92, 18.45], [-6.66, -0.0, 19.44], [-6.66, -0.0, 21.35], [-6.66, -1.92, 21.69], [-5.0, 2.88, 23.5], [-6.66, -1.92, 23.84], [-6.68, -1.94, 25.75], [-8.32, 2.88, 26.78], [-8.3, -1.0, 27.75], [-8.3, -1.01, 29.75], [-1.62, 2.93, 29.74], [-1.67, 4.8, 6.97], [-1.67, 2.88, 7.21], [-1.66, 2.88, 9.15], [-1.67, 4.8, 10.16], [-8.32, 0.96, 11.14], [-0.0, 3.85, 13.05], [-1.67, 4.81, 13.39], [-0.0, 3.85, 15.21], [-1.67, 4.81, 15.54], [-1.67, 4.81, 17.45], [-0.0, 3.85, 18.45], [-0.0, -0.0, 19.44], [-0.0, 5.77, 21.35], [-0.0, 3.85, 21.69], [-6.66, 0.0, 23.5], [-8.33, 0.96, 23.84], [-8.31, 0.94, 25.75], [-1.66, 2.87, 26.8], [-1.7, 4.83, 27.65], [-1.75, 4.8, 29.53], [-3.31, 0.08, 29.9], [-4.73, 2.42, 41.03], [-3.34, 3.39, 38.88], [-4.73, 2.43, 36.56], [-3.34, 3.37, 34.24], [-4.7, 2.09, 32.05], [-4.73, -0.46, 41.03], [-3.34, 0.5, 38.88], [-4.73, -0.46, 36.56], [-3.33, 0.49, 34.26], [-4.78, -0.79, 31.96], [-1.95, 4.35, 41.03], [-0.56, 5.31, 38.88], [-1.95, 4.35, 36.56], [-0.55, 5.36, 34.28], [-1.92, 4.53, 31.93], [-7.5, 0.5, 41.03], [-6.12, 1.46, 38.88], [-7.5, 0.5, 36.56], [-6.12, 1.44, 34.31], [-7.59, 0.73, 32.07], [-1.95, 1.46, 41.03], [-0.56, 2.43, 38.88], [-1.95, 1.46, 36.56], [-0.59, 2.47, 34.29], [-1.93, 1.58, 31.99], [-7.5, -2.38, 41.03], [-6.12, -1.42, 38.88], [-7.5, -2.38, 36.56], [-6.13, -1.44, 34.33], [-7.41, -2.18, 32.09]], "relaxed_positions_A": [[-6.66, 1.92, 6.97], [-6.66, -0.01, 7.21], [-6.66, -0.0, 9.15], [-6.66, 1.92, 10.16], [-4.99, 0.96, 11.14], [-5.0, 0.96, 13.05], [-6.66, 1.92, 13.39], [-5.0, 0.96, 15.21], [-6.66, 1.92, 15.54], [-6.66, 1.92, 17.45], [-5.0, 0.96, 18.45], [-5.0, 2.88, 19.44], [-5.0, 2.88, 21.35], [-5.0, 0.96, 21.69], [-3.33, 0.0, 23.5], [-5.0, 0.96, 23.84], [-4.99, 0.93, 25.77], [-6.64, -0.02, 26.75], [-6.65, 1.9, 27.78], [-6.68, 1.88, 29.71], [-0.04, 5.71, 29.9], [-3.33, 1.92, 6.97], [-3.33, -0.01, 7.21], [-3.33, -0.0, 9.15], [-3.33, 1.92, 10.16], [-1.66, 0.96, 11.14], [-1.67, 0.96, 13.05], [-3.33, 1.92, 13.39], [-1.67, 0.96, 15.21], [-3.33, 1.92, 15.54], [-3.33, 1.92, 17.45], [-1.67, 0.96, 18.45], [-1.67, 2.88, 19.44], [-1.67, 2.88, 21.35], [-1.67, 0.96, 21.69], [0.0, 0.0, 23.5], [-1.67, 0.96, 23.84], [-1.67, 0.96, 25.75], [-3.33, -0.01, 26.75], [-3.31, 1.93, 27.76], [-3.26, 1.94, 29.7], [-4.97, 2.86, 30.14], [-5.0, -0.97, 6.97], [-5.0, 2.88, 7.21], [-4.99, 2.88, 9.15], [-5.0, -0.96, 10.16], [-3.33, 3.84, 11.14], [-3.33, 3.85, 13.05], [-5.0, -0.96, 13.39], [-3.33, 3.85, 15.21], [-5.0, -0.96, 15.54], [-5.0, -0.96, 17.45], [-3.33, 3.85, 18.45], [-3.33, 0.0, 19.44], [-3.33, 0.0, 21.35], [-3.33, 3.85, 21.69], [-1.67, 2.88, 23.5], [-3.33, 3.85, 23.84], [-3.33, 3.84, 25.75], [-4.99, 2.87, 26.79], [-4.98, -0.99, 27.79], [-4.96, -0.96, 29.75], [-6.64, -0.05, 29.94], [-0.0, 1.92, 6.97], [-0.0, 5.76, 7.21], [-8.32, 2.88, 9.15], [0.0, 1.92, 10.16], [-6.66, -1.93, 11.14], [-6.66, -1.92, 13.05], [0.0, 1.92, 13.39], [-6.66, -1.92, 15.21], [-8.33, -0.96, 15.54], [-8.33, -0.96, 17.45], [-6.66, -1.92, 18.45], [-6.66, 0.0, 19.44], [-6.66, 0.0, 21.35], [-6.66, -1.92, 21.69], [-5.0, 2.88, 23.5], [-6.66, -1.92, 23.84], [-6.64, -1.94, 25.76], [-8.32, 2.86, 26.73], [-8.3, -1.0, 27.7], [-8.26, -1.05, 29.61], [-1.55, 2.86, 29.88], [-1.67, 4.8, 6.97], [-1.67, 2.88, 7.21], [-1.66, 2.88, 9.15], [-1.67, 4.8, 10.16], [-8.32, 0.96, 11.14], [0.0, 3.85, 13.05], [-1.67, 4.81, 13.39], [0.0, 3.85, 15.21], [-1.67, 4.81, 15.54], [-1.67, 4.81, 17.45], [0.0, 3.85, 18.45], [0.0, 0.0, 19.44], [0.0, 5.77, 21.35], [0.0, 3.85, 21.69], [-6.66, 0.0, 23.5], [-8.33, 0.96, 23.84], [-8.31, 0.96, 25.75], [-1.65, 2.87, 26.73], [-1.67, 4.79, 27.7], [-1.69, 4.76, 29.62], [-3.28, 0.01, 29.91], [-5.0, 2.8, 41.28], [-3.61, 3.77, 39.13], [-5.0, 2.8, 36.81], [-3.49, 3.8, 34.56], [-5.11, 2.61, 32.87], [-5.0, -0.08, 41.28], [-3.61, 0.88, 39.13], [-5.0, -0.08, 36.81], [-3.56, 0.83, 34.56], [-4.87, -0.4, 32.11], [-2.23, 4.72, 41.28], [-0.84, 5.69, 39.13], [-2.23, 4.73, 36.81], [-0.83, 5.79, 34.47], [-1.82, 4.73, 32.01], [-7.78, 0.88, 41.28], [-6.39, 1.84, 39.13], [-7.78, 0.88, 36.81], [-6.49, 1.73, 34.79], [-7.34, 1.51, 32.07], [-2.23, 1.84, 41.28], [-0.84, 2.8, 39.13], [-2.23, 1.84, 36.81], [-0.83, 2.88, 34.41], [-2.73, 1.83, 32.02], [-7.78, -2.0, 41.28], [-6.39, -1.04, 39.13], [-7.78, -2.0, 36.81], [-6.44, -1.11, 34.47], [-8.3, -1.15, 31.98]], "largest_force_eV_per_A": 0.058}, "run_times": ["structure search with the learned potential PET-MAD and D3 (135 atoms): 251 s on 16 vCPUs (AMD EPYC).", "r²SCAN+rVV10 potentials and edges of a bulk crystal in our DFT code (7 atoms): 5 s on 16 vCPUs (AMD EPYC).", "HSE06 band edges of a bulk crystal in our DFT code (7 atoms): 17 s on 16 vCPUs (AMD EPYC).", "r²SCAN+rVV10 relaxation of a slab in our DFT code, 3 runs (30 to 135 atoms): 59 to 591 s each on 16 vCPUs (AMD EPYC, Intel Xeon).", "r²SCAN+rVV10 single point of a slab in our DFT code, 3 runs (30 to 135 atoms): 51 to 160 s each on 16 vCPUs (AMD EPYC, Intel Xeon)."]}